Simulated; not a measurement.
{"material": "Fm-3m GeTe(100) on P-4m2 AlGaAs₂(100) [zincblende (110)]", "family": "junctions of semiconductors and insulators", "design": {"substrate": "AlGaAs2", "film": "GeTe Fm-3m", "fit": 1}, "method": "One abrupt interface between two stoichiometric slabs in vacuum, at 0 K, with the film strained to the substrate. Indices are on the axes of each space group's standard setting. Each crystal was relaxed beforehand in r²SCAN+rVV10 in VASP. The learned potential PET-MAD ranked its faces and endings, and with D3 chose the arrangement, and but for magnetic metals and some other magnets set the film's thinning and inner displacements and each slab's far face, which DFT holds as they are. r²SCAN+rVV10 in our DFT code (PAW, 480 eV, dipole correction) relaxed up to 6 Å on each side of the interface, and the same atoms of each slab alone, for up to three pairs of endings. The values are those of the pair with the highest work of separation less the cost of its two cuts, which is the potential's less what the bare slabs gain in DFT. Band edges are those of the unstrained bulk crystals in HSE06, plus any spin–orbit shift from r²SCAN in VASP, lined up by the atoms' potentials in each slab's middle, and followed to the interface along any field there.", "check_against_measurements": {"summary": "The valence offsets were compared with published measurements on 103 pairs, whatever face was measured, and the conduction offsets on 40, many of them derived from measured gaps. They were 0.91 and 0.93 eV off (root mean square). Half of the valence offsets were within 0.38 eV, but 19 missed by over 1 eV, and the worst by 3.9 eV. Sorted afterwards, those with a face that is said to be made neutral by a partly filled plane, or with a warning of a field, did no better than predicting no change, and those with a gap of over 6 eV were about 1.2 eV off. The work and the dipole are unchecked. About a fifth of the library was added after this comparison: most of its magnets, ordered alloys and semimetals, every crystal of over 24 atoms, and those with Pr, Nd or a noble gas.", "properties": {"valence offset": {"bar": "missed, with a mean error in a change of 0.92 eV, against a bar of 0.35 and 1.76 for predicting no change", "least_change_taken_as_resolved": "0.95 eV"}, "conduction offset": {"bar": "missed, with a mean error in a change of 0.70 eV, against a bar of 0.35 and 1.42 for predicting no change", "least_change_taken_as_resolved": "0.95 eV"}}}, "known_limit": "Our DFT code often warns that a k-mesh, which is shifted off Γ, lacks the crystal's symmetry. For 107 bulk crystals with that warning, the HSE06 gaps were within 0.1 eV of VASP's. Its effect on the slabs is untested.", "warnings": ["Spin–orbit coupling may close or invert GeTe's gap, which these edges don't allow for, so they may be out by a few tenths of an eV.", "Under this face, AlGaAs₂'s ordered cell has planes with unlike shares of Ga and Al, where a random alloy's are alike. So its bare levels and the values belong to this ordering and ending, and needn't be the alloy's.", "AlGaAs₂ is a small ordered cell, which stands for a crystal whose mixed atoms are usually disordered. Its gap and band edges may differ from a random one's by a few tenths of an eV.", "Nothing tests how far the two crystals would react in time, or whether this interface could be grown. Other faces, endings or oxygen contents can give very different values."], "caution": "Some of these results are doubtful; see the notes after them.", "substrate": {"formula": "AlGaAs2", "space_group": "P-4m2", "lattice_lengths_A": [3.996, 3.996, 5.672], "face": "(100)", "cells_in_the_ending": 1, "outer_planes_before_relaxing": "AlAs, GaAs at 2.0 Å", "on_the_relaxed_bare_face": "each element's outermost atom lies at a depth of 0.0 Å for As, 0.7 Å for Al and 2.1 Å for Ga", "hse06_gap_eV": 1.75, "r2scan_rvv10_gap_without_spin_orbit_coupling_eV": 1.46, "spin_orbit_coupling_included": true, "bare_ionisation_energy_eV": 5.42, "bare_electron_affinity_eV": 3.67}, "film": {"formula": "GeTe", "space_group": "Fm-3m", "lattice_lengths_A": [5.945, 5.945, 5.945], "face": "(100)", "cells_in_the_ending": 1, "outer_planes_before_relaxing": "GeTe, GeTe at 3.0 Å", "on_the_relaxed_bare_face": "each element's outermost atom lies at a depth of 0.0 Å for Te and 0.2 Å for Ge", "note": "The lattice lengths are the unstrained crystal's, and the bare levels the strained film's.", "hse06_gap_eV": 0.28, "r2scan_rvv10_gap_without_spin_orbit_coupling_eV": 0.12, "spin_orbit_coupling_included": true, "bare_ionisation_energy_eV": 4.27, "bare_electron_affinity_eV": 3.99}, "fit": "4 cells of GeTe(100) on 3 of AlGaAs₂(100), with [001] along [001], in 68.0 Å² and 136 atoms; the film is strained by +0.8% and −4.6% in the plane and +0.1% along its normal", "values": {"valence_offset_eV": 0.26, "conduction_offset_eV": -1.21, "work_of_separation_J_per_m2": 0.72, "shortest_distance_across_A": 2.53, "interface_dipole_eV": -0.88, "alignment": "straddling (type I), with the lower conduction edge in GeTe and the higher valence edge in GeTe"}, "standard_errors": {}, "definitions": {"valence_offset_eV": "The film's valence edge less the substrate's.", "conduction_offset_eV": "The film's conduction edge less the substrate's.", "work_of_separation_J_per_m2": "The energy to part the interface into two relaxed slabs, with the film still strained.", "shortest_distance_across_A": "The shortest distance between an atom of the substrate and one of the film.", "interface_dipole_eV": "How far joining raises the film's levels against the substrate's, from where a common vacuum level puts them."}, "search": ["the learned potential PET-MAD, with D3's dispersion, relaxed 32 placings of 2 pairs of endings, and has a work of separation of 0.63 J/m² for this one", "AlGaAs₂ ends, before relaxing and in one cell of its face, in AlAs, GaAs at 2.0 Å", "GeTe ends, before relaxing and in one cell of its face, in GeTe, GeTe at 3.0 Å", "AlGaAs₂'s indices are on its ordered cell's axes, and its (100) is the (110) face of its parent zincblende"], "other_endings": ["in the same DFT with AlGaAs₂ ending in GaAs, AlAs at 2.0 Å, which ranks 0.11 J/m² behind: valence offset +0.31 eV, conduction offset −1.16 eV, dipole −0.93 eV and work of separation 0.61 J/m², with a bare ionisation energy of 5.51 eV for AlGaAs₂ and Ge–As nearest across (its joined cell's furthest atom, of Ge, moved 1.23 Å; less sure, for next to no gap in the joined cell and a rearranged joined cell)"], "bonding": "shortest distance across 2.53 Å (Ge–As, the film's atom first); contacts within 1.17 times their covalent radii and 0.7 Å of both atoms' shortest: Ge–As 2.9 per nm² at 2.53–2.59 Å, Ge–Al 2.9 per nm² at 2.59–2.61 Å, Te–Al 1.5 per nm² at 2.75 Å", "structure": {"cell_A": [[0.0, 5.672, 0.0], [-11.988, 0.0, 0.0], [0.0, 0.0, 60.48]], "symbols": "Ga As Al As Ga As Al As Ga As Al As Ga As Al As Ga As Al As Ga As Al As Ga As Al As Ga As Al As Ga As Al As Ga As Al As Ga As Al As Ga As Al As Ga As Al As Ga As Al As Ga As Al As Ga As Al As Ga As Al As Ga As Al As Ge Te Ge Te Ge Te Ge Te Ge Te Ge Te Ge Te Ge Te Ge Te Ge Te Ge Te Ge Te Ge Te Ge Te Ge Te Ge Te Ge Te Ge Te Ge Te Ge Te Ge Te Ge Te Ge Te Ge Te Ge Te Ge Te Ge Te Ge Te Ge Te Ge Te Ge Te Ge Te", "substrate_atoms": 72, "positions_from_the_learned_potential_A": [[-7.99, 5.25, 7.86], [-6.0, 4.08, 7.16], [-5.99, 2.85, 9.29], [-7.99, 1.43, 9.41], [-7.99, 5.65, 11.41], [-5.99, 4.22, 11.37], [-5.99, 2.84, 13.39], [-7.99, 1.42, 13.39], [-7.99, 0.0, 15.39], [-5.99, 4.25, 15.39], [-5.99, 2.84, 17.38], [-7.99, 1.42, 17.38], [-7.99, 0.0, 19.38], [-5.99, 4.25, 19.38], [-5.99, 2.84, 21.38], [-7.99, 1.42, 21.38], [-7.99, 0.0, 23.38], [-5.99, 4.25, 23.38], [-5.96, 2.84, 25.39], [-7.97, 1.43, 25.36], [-7.99, 5.59, 27.3], [-5.97, 4.22, 27.43], [-6.06, 2.79, 29.45], [-8.06, 1.38, 29.21], [-4.0, 5.25, 7.86], [-2.0, 4.08, 7.16], [-2.0, 2.85, 9.29], [-4.0, 1.43, 9.41], [-3.99, 5.65, 11.41], [-2.0, 4.22, 11.37], [-2.0, 2.84, 13.39], [-4.0, 1.42, 13.39], [-4.0, 0.0, 15.39], [-2.0, 4.25, 15.39], [-2.0, 2.84, 17.38], [-4.0, 1.42, 17.38], [-4.0, 0.0, 19.38], [-2.0, 4.25, 19.38], [-2.0, 2.84, 21.38], [-4.0, 1.42, 21.38], [-4.0, 0.0, 23.38], [-2.0, 4.25, 23.38], [-2.03, 2.86, 25.39], [-3.99, 1.4, 25.43], [-3.98, 0.01, 27.5], [-1.98, 4.28, 27.39], [-1.82, 2.81, 29.33], [-3.94, 1.49, 29.5], [-0.0, 5.25, 7.86], [-9.99, 4.08, 7.16], [-9.99, 2.85, 9.29], [-0.0, 1.43, 9.41], [-11.98, 5.65, 11.41], [-9.99, 4.22, 11.37], [-9.99, 2.84, 13.39], [0.0, 1.42, 13.39], [0.0, 0.0, 15.39], [-9.99, 4.25, 15.39], [-9.99, 2.84, 17.38], [0.0, 1.42, 17.38], [0.0, 0.0, 19.38], [-9.99, 4.25, 19.38], [-9.99, 2.84, 21.38], [0.0, 1.42, 21.38], [0.0, 0.0, 23.38], [-9.99, 4.25, 23.38], [-9.99, 2.81, 25.35], [-0.02, 1.46, 25.32], [-0.0, 0.06, 27.32], [-10.02, 4.28, 27.28], [-10.04, 2.79, 29.19], [-11.92, 1.28, 29.39], [-9.89, 3.71, 53.09], [-9.6, 0.89, 53.32], [-9.82, 0.88, 50.43], [-9.64, 3.73, 50.32], [-9.74, 3.72, 47.33], [-9.74, 0.88, 47.33], [-9.74, 0.88, 44.35], [-9.74, 3.72, 44.35], [-9.74, 3.72, 41.38], [-9.74, 0.88, 41.38], [-9.74, 0.88, 38.4], [-9.74, 3.72, 38.4], [-9.97, 3.72, 35.58], [-9.75, 0.88, 35.4], [-9.16, 0.78, 31.41], [-9.66, 3.72, 31.69], [-3.89, 3.71, 53.09], [-3.61, 0.89, 53.32], [-3.83, 0.88, 50.43], [-3.65, 3.73, 50.32], [-3.74, 3.72, 47.33], [-3.74, 0.88, 47.33], [-3.74, 0.88, 44.35], [-3.74, 3.72, 44.35], [-3.74, 3.72, 41.38], [-3.74, 0.88, 41.38], [-3.74, 0.88, 38.4], [-3.74, 3.72, 38.4], [-3.95, 3.73, 35.38], [-3.75, 0.89, 35.52], [-3.69, 0.87, 32.02], [-3.86, 3.72, 32.55], [-0.89, 0.87, 53.09], [-0.61, 3.72, 53.32], [-0.83, 3.72, 50.43], [-0.65, 0.89, 50.32], [-0.74, 0.88, 47.33], [-0.74, 3.72, 47.33], [-0.74, 3.72, 44.35], [-0.74, 0.88, 44.35], [-0.74, 0.88, 41.38], [-0.74, 3.72, 41.38], [-0.74, 3.72, 38.4], [-0.74, 0.88, 38.4], [-1.03, 0.88, 35.19], [-0.74, 3.72, 35.51], [-1.26, 3.67, 31.75], [-0.84, 0.85, 32.46], [-6.89, 0.87, 53.09], [-6.61, 3.72, 53.32], [-6.83, 3.72, 50.43], [-6.64, 0.89, 50.32], [-6.74, 0.88, 47.33], [-6.74, 3.72, 47.33], [-6.74, 3.72, 44.35], [-6.74, 0.88, 44.35], [-6.74, 0.88, 41.38], [-6.74, 3.72, 41.38], [-6.74, 3.72, 38.4], [-6.74, 0.88, 38.4], [-7.01, 0.87, 35.33], [-6.71, 3.72, 35.5], [-6.74, 3.62, 31.81], [-6.68, 0.83, 32.55]], "relaxed_positions_A": [[-7.99, 5.25, 7.86], [-6.0, 4.08, 7.16], [-5.99, 2.85, 9.29], [-7.99, 1.43, 9.41], [-7.99, 5.65, 11.41], [-5.99, 4.22, 11.37], [-5.99, 2.84, 13.39], [-7.99, 1.42, 13.39], [-7.99, 0.0, 15.39], [-5.99, 4.25, 15.39], [-5.99, 2.84, 17.38], [-7.99, 1.42, 17.38], [-7.99, 0.0, 19.38], [-5.99, 4.25, 19.38], [-5.99, 2.84, 21.38], [-7.99, 1.42, 21.38], [-7.99, 0.0, 23.38], [-5.99, 4.25, 23.38], [-5.96, 2.84, 25.4], [-7.96, 1.42, 25.36], [-7.98, 5.59, 27.29], [-5.96, 4.23, 27.43], [-6.06, 2.84, 29.46], [-8.04, 1.39, 29.2], [-4.0, 5.25, 7.86], [-2.0, 4.08, 7.16], [-2.0, 2.85, 9.29], [-4.0, 1.43, 9.41], [-3.99, 5.65, 11.41], [-2.0, 4.22, 11.37], [-2.0, 2.84, 13.39], [-4.0, 1.42, 13.39], [-4.0, 0.0, 15.39], [-2.0, 4.25, 15.39], [-2.0, 2.84, 17.38], [-4.0, 1.42, 17.38], [-4.0, 0.0, 19.38], [-2.0, 4.25, 19.38], [-2.0, 2.84, 21.38], [-4.0, 1.42, 21.38], [-4.0, 0.0, 23.38], [-2.0, 4.25, 23.38], [-2.02, 2.86, 25.39], [-3.98, 1.39, 25.43], [-3.98, 0.01, 27.5], [-1.97, 4.28, 27.4], [-1.8, 2.81, 29.35], [-3.93, 1.52, 29.51], [-0.0, 5.25, 7.86], [-9.99, 4.08, 7.16], [-9.99, 2.85, 9.29], [-0.0, 1.43, 9.41], [-11.98, 5.65, 11.41], [-9.99, 4.22, 11.37], [-9.99, 2.84, 13.39], [0.0, 1.42, 13.39], [0.0, 0.0, 15.39], [-9.99, 4.25, 15.39], [-9.99, 2.84, 17.38], [0.0, 1.42, 17.38], [0.0, 0.0, 19.38], [-9.99, 4.25, 19.38], [-9.99, 2.84, 21.38], [0.0, 1.42, 21.38], [0.0, 0.0, 23.38], [-9.99, 4.25, 23.38], [-9.98, 2.81, 25.35], [-0.02, 1.46, 25.32], [-0.0, 0.07, 27.32], [-10.02, 4.29, 27.28], [-10.05, 2.78, 29.15], [-11.9, 1.26, 29.41], [-9.89, 3.67, 53.15], [-9.61, 0.85, 53.38], [-9.83, 0.84, 50.49], [-9.65, 3.69, 50.38], [-9.74, 3.68, 47.39], [-9.74, 0.85, 47.39], [-9.74, 0.85, 44.42], [-9.74, 3.68, 44.42], [-9.74, 3.68, 41.44], [-9.74, 0.85, 41.44], [-9.74, 0.85, 38.46], [-9.74, 3.68, 38.46], [-9.99, 3.69, 35.64], [-9.78, 0.84, 35.45], [-9.16, 0.81, 31.4], [-9.68, 3.72, 31.7], [-3.9, 3.67, 53.15], [-3.61, 0.85, 53.38], [-3.83, 0.84, 50.49], [-3.65, 3.69, 50.38], [-3.75, 3.68, 47.39], [-3.75, 0.85, 47.39], [-3.75, 0.85, 44.42], [-3.75, 3.68, 44.42], [-3.75, 3.68, 41.44], [-3.75, 0.85, 41.44], [-3.75, 0.85, 38.46], [-3.75, 3.68, 38.46], [-3.98, 3.7, 35.37], [-3.79, 0.85, 35.58], [-3.65, 0.91, 32.01], [-3.89, 3.71, 32.57], [-0.9, 0.83, 53.15], [-0.62, 3.69, 53.38], [-0.84, 3.68, 50.49], [-0.66, 0.85, 50.38], [-0.75, 0.85, 47.39], [-0.75, 3.68, 47.39], [-0.75, 3.68, 44.42], [-0.75, 0.85, 44.42], [-0.75, 0.85, 41.44], [-0.75, 3.68, 41.44], [-0.75, 3.68, 38.46], [-0.75, 0.85, 38.46], [-1.06, 0.85, 35.25], [-0.76, 3.69, 35.56], [-1.33, 3.68, 31.77], [-0.83, 0.87, 32.52], [-6.89, 0.83, 53.15], [-6.61, 3.69, 53.38], [-6.83, 3.68, 50.49], [-6.65, 0.85, 50.38], [-6.74, 0.85, 47.39], [-6.74, 3.68, 47.39], [-6.74, 3.68, 44.42], [-6.74, 0.85, 44.42], [-6.74, 0.85, 41.44], [-6.74, 3.68, 41.44], [-6.74, 3.68, 38.46], [-6.74, 0.85, 38.46], [-7.02, 0.82, 35.36], [-6.75, 3.67, 35.56], [-6.86, 3.66, 31.78], [-6.71, 0.77, 32.6]], "largest_force_eV_per_A": 0.031}, "notes_on_the_results": {"warnings": ["The joined cell has next to no gap in r²SCAN, so the offsets depend on how the states there are filled.", "The joined cell has rearranged, moving an atom of Ge in GeTe by 1.3 Å, and another search could end elsewhere."]}, "run_times": ["structure search with the learned potential PET-MAD and D3 (136 atoms): 216 s on 16 vCPUs (AMD EPYC).", "r²SCAN+rVV10 potentials and edges of a bulk crystal in our DFT code, 2 runs (2 to 4 atoms): 3 to 7 s each on 16 vCPUs (AMD EPYC, Intel Xeon).", "HSE06 band edges of a bulk crystal in our DFT code, 2 runs (2 to 4 atoms): 5 to 9 s each on 16 vCPUs (AMD EPYC).", "r²SCAN+rVV10 relaxation of a slab in our DFT code, 5 runs (64 to 136 atoms): 60 to 804 s each on 16 vCPUs (AMD EPYC).", "r²SCAN+rVV10 single point of a slab in our DFT code, 5 runs (64 to 136 atoms): 38 to 366 s each on 16 vCPUs (AMD EPYC, Intel Xeon)."]}